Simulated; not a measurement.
{"series": "Reactions with AlH3 in the gas: exchange of ligands, by its Al–H, at a precursor's Me-amd", "what_changes": "the precursor, which may be a fragment of one or the product of its earlier exchanges, and may never have been made", "about": "These values are gathered from the members' own records, and the series may have further members that aren't given here. A pair of members is compared in the methods that have both. The methods disagree on it if two put it in opposite orders, each by more than any stated margin, and it's otherwise too close to tell if one is within that margin. Signs are counted likewise. A percentage is null where the mean size is within the margin. Agreement between methods doesn't show that they're right.", "quantities": [{"quantity": "the reaction's enthalpy at 298 K, in kJ/mol", "methods_and_checks": ["Single points in def2-TZVPD in PySCF, on ωB97X-D3(BJ) structures (or in a few cases ωB97X-V's) that the learned potential OrbMol-v2 proposed, with harmonic thermal terms. Each is one reaction of free molecules in the gas, which was listed by rule, and the pair may react faster in another way. Against measurements on small molecules, ωB97M-V missed three of our five marks. Its reaction enthalpies are off by 7 kJ/mol on average (8%) in 27 cases with no transition metal, which passed, and by 20 (24%) in 14 with one, which missed. Its 16 rates of abstraction are off threefold on average, which passed. Its 12 other rates are off twentyfold, and their changes between like cases by 106%, which missed. The worst are its only two of transition metals: Ti(NMe2)4 with NH3 is ten million times too slow, for no known reason, and Fe(CO)4 with H2, which changes spin, 20,000 times too fast. Its 20 activation energies are off by 7 kJ/mol (42%), which missed. In that order CCSD(T), which lacks that Ti case, is off by 6%, 16%, elevenfold, eightfold and 21%. Four more cases have no calculated rate. Nearly all the rates are of silanes and germanes, and none is of Mo, W, Ru, Rh or Ir, nor of an exchange between centres, a silylation, an addition to an oxo or a transfer of O."], "members": [{"member": "Co(Me-amd)2 + AlH3 → CoH(Me-amd) + AlH2(Me-amd) (Me-amd is N,N'-dimethylacetamidinate, C4H9N2) (Co(Me-amd)2 as a quartet) (CoH(Me-amd) as a quartet)", "note": "Its own record has doubts.", "ωB97M-V": -56.6, "PW6B95-D3(BJ)": -60.9, "PBE0-D3(BJ)": -61.4, "r²SCAN-D4": -58.6}, {"member": "Cu(Me-amd) + AlH3 → CuH + AlH2(Me-amd) (Me-amd is N,N'-dimethylacetamidinate, C4H9N2)", "note": "Its own record has doubts.", "ωB97M-V": -151.7, "PW6B95-D3(BJ)": -154.7, "PBE0-D3(BJ)": -156.5, "r²SCAN-D4": -159.1}, {"member": "Ir(Me-amd)(CO)2 + AlH3 → IrH(CO)2 + AlH2(Me-amd) (Me-amd is N,N'-dimethylacetamidinate, C4H9N2)", "note": "Its own record has doubts.", "ωB97M-V": -22.3, "PW6B95-D3(BJ)": -28.5, "PBE0-D3(BJ)": -22.3, "r²SCAN-D4": -24.6}, {"member": "Ni(Me-amd)2 + AlH3 → NiH(Me-amd) + AlH2(Me-amd) (Me-amd is N,N'-dimethylacetamidinate, C4H9N2) (NiH(Me-amd) as a triplet)", "note": "Its own record has doubts.", "ωB97M-V": -57.5, "PW6B95-D3(BJ)": -54.7, "PBE0-D3(BJ)": -62.4, "r²SCAN-D4": -46.8}, {"member": "Rh(Me-amd)(CO)2 + AlH3 → RhH(CO)2 + AlH2(Me-amd) (Me-amd is N,N'-dimethylacetamidinate, C4H9N2)", "note": "Its own record has doubts.", "ωB97M-V": -69.7, "PW6B95-D3(BJ)": -72.8, "PBE0-D3(BJ)": -66.9, "r²SCAN-D4": -54.9}, {"member": "Ru(Me-amd)2(CO)2 + AlH3 → RuH(Me-amd)(CO)2 + AlH2(Me-amd) (Me-amd is N,N'-dimethylacetamidinate, C4H9N2)", "note": "Its own record has doubts.", "ωB97M-V": -131.7, "PW6B95-D3(BJ)": -135.8, "PBE0-D3(BJ)": -135.9, "r²SCAN-D4": -137.4}, {"member": "Sc(Me-amd)3 + AlH3 → ScH(Me-amd)2 + AlH2(Me-amd) (Me-amd is N,N'-dimethylacetamidinate, C4H9N2)", "note": "Its own record has doubts.", "ωB97M-V": -7.1, "PW6B95-D3(BJ)": -12.7, "PBE0-D3(BJ)": -11.8, "r²SCAN-D4": -9.9}, {"member": "Sc(Me-amd)Cp2 + AlH3 → ScHCp2 + AlH2(Me-amd) (Me-amd is N,N'-dimethylacetamidinate, C4H9N2) (Cp is cyclopentadienyl, C5H5)", "note": "Its own record has doubts.", "ωB97M-V": 1.9, "PW6B95-D3(BJ)": 0.7, "PBE0-D3(BJ)": -1.1, "r²SCAN-D4": 1.2}], "agreement": {"margin": 4.0, "all methods": {"on_each_member's_sign": {"agree": 7, "disagree": 0, "too_close_to_tell": 1}, "on_each_pair's_order": {"agree": 26, "disagree": 0, "too_close_to_tell": 2}}, "PW6B95-D3(BJ) against ωB97M-V": {"on_each_member's_sign": {"agree": 7, "disagree": 0, "too_close_to_tell": 1}, "on_each_pair's_order": {"agree": 27, "disagree": 0, "too_close_to_tell": 1}, "mean_difference": -3.09, "mean_absolute_difference_as_percent_of_the_mean_size": 6.1, "mean_absolute_difference_in_changes_between_members_as_percent_of_their_mean_size": 4.9}, "PBE0-D3(BJ) against ωB97M-V": {"on_each_member's_sign": {"agree": 7, "disagree": 0, "too_close_to_tell": 1}, "on_each_pair's_order": {"agree": 27, "disagree": 0, "too_close_to_tell": 1}, "mean_difference": -2.95, "mean_absolute_difference_as_percent_of_the_mean_size": 5.9, "mean_absolute_difference_in_changes_between_members_as_percent_of_their_mean_size": 4.6}, "r²SCAN-D4 against ωB97M-V": {"on_each_member's_sign": {"agree": 7, "disagree": 0, "too_close_to_tell": 1}, "on_each_pair's_order": {"agree": 26, "disagree": 0, "too_close_to_tell": 2}, "mean_difference": 0.575, "mean_absolute_difference_as_percent_of_the_mean_size": 9.3, "mean_absolute_difference_in_changes_between_members_as_percent_of_their_mean_size": 13.3}}}, {"quantity": "the enthalpy of the fastest path's highest saddle over the free reactants at 298 K, in kJ/mol", "methods_and_checks": ["Single points in def2-TZVPD in PySCF, on ωB97X-D3(BJ) structures (or in a few cases ωB97X-V's) that the learned potential OrbMol-v2 proposed, with harmonic thermal terms. Each is one reaction of free molecules in the gas, which was listed by rule, and the pair may react faster in another way. Against measurements on small molecules, ωB97M-V missed three of our five marks. Its reaction enthalpies are off by 7 kJ/mol on average (8%) in 27 cases with no transition metal, which passed, and by 20 (24%) in 14 with one, which missed. Its 16 rates of abstraction are off threefold on average, which passed. Its 12 other rates are off twentyfold, and their changes between like cases by 106%, which missed. The worst are its only two of transition metals: Ti(NMe2)4 with NH3 is ten million times too slow, for no known reason, and Fe(CO)4 with H2, which changes spin, 20,000 times too fast. Its 20 activation energies are off by 7 kJ/mol (42%), which missed. In that order CCSD(T), which lacks that Ti case, is off by 6%, 16%, elevenfold, eightfold and 21%. Four more cases have no calculated rate. Nearly all the rates are of silanes and germanes, and none is of Mo, W, Ru, Rh or Ir, nor of an exchange between centres, a silylation, an addition to an oxo or a transfer of O."], "members": [{"member": "Cu(Me-amd) + AlH3 → CuH + AlH2(Me-amd) (Me-amd is N,N'-dimethylacetamidinate, C4H9N2)", "note": "Its own record has doubts.", "ωB97M-V": -222.2, "PW6B95-D3(BJ)": -225.5, "PBE0-D3(BJ)": -232.7, "r²SCAN-D4": -262.5}, {"member": "Ni(Me-amd)2 + AlH3 → NiH(Me-amd) + AlH2(Me-amd) (Me-amd is N,N'-dimethylacetamidinate, C4H9N2) (NiH(Me-amd) as a triplet)", "note": "Its own record has doubts.", "ωB97M-V": -155.5, "PW6B95-D3(BJ)": -158.8, "PBE0-D3(BJ)": -166.7, "r²SCAN-D4": -160.2}, {"member": "Ru(Me-amd)2(CO)2 + AlH3 → RuH(Me-amd)(CO)2 + AlH2(Me-amd) (Me-amd is N,N'-dimethylacetamidinate, C4H9N2)", "note": "Its own record has doubts.", "ωB97M-V": -89.8, "PW6B95-D3(BJ)": -92.2, "PBE0-D3(BJ)": -91.1, "r²SCAN-D4": -93.2}], "agreement": {"margin": 4.0, "all methods": {"on_each_member's_sign": {"agree": 3, "disagree": 0}, "on_each_pair's_order": {"agree": 3, "disagree": 0}}, "PW6B95-D3(BJ) against ωB97M-V": {"on_each_member's_sign": {"agree": 3, "disagree": 0}, "on_each_pair's_order": {"agree": 3, "disagree": 0}, "mean_difference": -3.0, "mean_absolute_difference_as_percent_of_the_mean_size": 1.9, "mean_absolute_difference_in_changes_between_members_as_percent_of_their_mean_size": 0.7}, "PBE0-D3(BJ) against ωB97M-V": {"on_each_member's_sign": {"agree": 3, "disagree": 0}, "on_each_pair's_order": {"agree": 3, "disagree": 0}, "mean_difference": -7.67, "mean_absolute_difference_as_percent_of_the_mean_size": 4.9, "mean_absolute_difference_in_changes_between_members_as_percent_of_their_mean_size": 7.5}, "r²SCAN-D4 against ωB97M-V": {"on_each_member's_sign": {"agree": 3, "disagree": 0}, "on_each_pair's_order": {"agree": 3, "disagree": 0}, "mean_difference": -16.1, "mean_absolute_difference_as_percent_of_the_mean_size": 10.4, "mean_absolute_difference_in_changes_between_members_as_percent_of_their_mean_size": 27.9}}}]}